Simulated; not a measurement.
{"formula": "Ba3AgGa2", "space_group": "Cmmm", "property": "Bader charges", "method": {"name": "r²SCAN, with Bader's analysis of the density", "program": "our DFT code", "known_error": "In our tests on over 100 crystals, our DFT code's and VASP's mean charges of an element differed by 0.01 e in the median, and by about 0.3 e at most, in perchlorates, where our DFT code's match a calculation with all the electrons."}, "notes": ["A Bader charge is not an oxidation state: in a salt it's usually smaller, and in an alloy it also counts how the atoms share the space.", "Our own script averages the atoms' charges, and gives any maximum of the density on a bond between two like atoms of a non-metal or metalloid to those atoms.", "Electrons between the atoms, as in an electride, count as an atom's unless the density has a maximum there."], "structure": {"cell": {"a": 5.704, "b": 17.29, "c": 4.122}, "sites": [["Ba", "2a", 0, 0, 0], ["Ba", "4i", 0, 0.3369, 0], ["Ag", "2c", 0.5, 0, 0.5], ["Ga", "4j", 0, 0.1774, 0.5]], "relaxed_in": "r²SCAN", "starting_structure": "a guess, made by putting other elements into a known structure and scaling its cell"}, "values": {"mean_charges_e": {"Ba": 1.11, "Ag": -1.1, "Ga": -1.11}, "mean_basin_volumes_Å3": {"Ba": 30.0, "Ag": 37.3, "Ga": 37.9}}, "ground_state": {"method": "r²SCAN", "program": "our DFT code", "energy_above_hull_meV_per_atom": 94, "magnetic_order": "none"}, "run_times": {"this_property": ["Our DFT code, r²SCAN single point with Bader charges (6 atoms, 432 k-points): 16 s on 4 vCPUs (AMD EPYC)."]}}